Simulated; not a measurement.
{"series": "Adsorption of SiH3(NMe2) on amorphous HfO₂", "what_changes": "how the surface is ended", "about": "These values are gathered from the members' own records, and the series may have further members that aren't given here. A pair of members is compared in the methods that have both. The methods disagree on it if two put it in opposite orders, each by more than any stated margin, and it's otherwise too close to tell if one is within that margin. Signs are counted likewise. A percentage is null where the mean size is within the margin. Agreement between methods doesn't show that they're right.", "quantities": [{"quantity": "adsorption energy, in eV", "methods_and_checks": ["Plane-wave PAW DFT, with one adsorbate in a periodic slab's cell. A learned potential proposed the poses, r²SCAN+rVV10 relaxed the best, and the other functionals took its lowest structure, which they relaxed again on metals and left as it was elsewhere, so another form may be lower in them. Each value is for the lowest structure found in which the adsorbate stays whole, counted from the clean slab and the free adsorbate, and is negative for binding. A member that reacted in every start, or in effect in its lowest structure, is missing. Reactions weren't searched for and no barrier was calculated, so a member with no remark on a lower product may be only metastable too. Members can also differ in their cell, as each one's coverage shows, and unlike surfaces in their slab's thickness and in how fully they're ended."], "members": [{"member": "bare amorphous HfO₂", "note": "0.8 per nm²; N bonded to the surface's Hf at 2.30 Å; its class is unchecked against measurements", "r²SCAN+rVV10": -2.15, "rev-vdW-DF2": -1.77, "RPBE-D3": -1.63, "HSE06-D3": -2.25, "ωB97M-V": -2.2}, {"member": "amorphous HfO₂ with 6.7 F per nm²", "note": "0.8 per nm²; N bonded to the surface's Hf at 2.49 Å, reaching below the outermost atoms; counted from a metastable form of the clean slab; its class is unchecked against measurements", "r²SCAN+rVV10": -1.35, "rev-vdW-DF2": -1.13, "RPBE-D3": -1.15, "HSE06-D3": -1.43, "ωB97M-V": -1.45}, {"member": "amorphous HfO₂ with 6.7 OH per nm²", "note": "0.8 per nm²; N bonded to the surface's Hf at 2.60 Å, reaching below the outermost atoms; its class is unchecked against measurements", "r²SCAN+rVV10": -1.05, "rev-vdW-DF2": -0.84, "RPBE-D3": -0.91, "HSE06-D3": -1.13, "ωB97M-V": -1.17}], "agreement": {"margin": 0.05, "all methods": {"on_each_member's_sign": {"agree": 3, "disagree": 0}, "on_each_pair's_order": {"agree": 3, "disagree": 0}}, "rev-vdW-DF2 against r²SCAN+rVV10": {"on_each_member's_sign": {"agree": 3, "disagree": 0}, "on_each_pair's_order": {"agree": 3, "disagree": 0}, "mean_difference": 0.27, "mean_absolute_difference_as_percent_of_the_mean_size": 17.8, "mean_absolute_difference_in_changes_between_members_as_percent_of_their_mean_size": 15.5}, "RPBE-D3 against r²SCAN+rVV10": {"on_each_member's_sign": {"agree": 3, "disagree": 0}, "on_each_pair's_order": {"agree": 3, "disagree": 0}, "mean_difference": 0.287, "mean_absolute_difference_as_percent_of_the_mean_size": 18.9, "mean_absolute_difference_in_changes_between_members_as_percent_of_their_mean_size": 34.5}, "HSE06-D3 against r²SCAN+rVV10": {"on_each_member's_sign": {"agree": 3, "disagree": 0}, "on_each_pair's_order": {"agree": 3, "disagree": 0}, "mean_difference": -0.0867, "mean_absolute_difference_as_percent_of_the_mean_size": 5.7, "mean_absolute_difference_in_changes_between_members_as_percent_of_their_mean_size": 1.8}, "ωB97M-V against r²SCAN+rVV10": {"on_each_member's_sign": {"agree": 3, "disagree": 0}, "on_each_pair's_order": {"agree": 3, "disagree": 0}, "mean_difference": -0.09, "mean_absolute_difference_as_percent_of_the_mean_size": 5.9, "mean_absolute_difference_in_changes_between_members_as_percent_of_their_mean_size": 6.4}}}]}